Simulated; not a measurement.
{"series": "Adsorption of O3 on rutile TiO₂(110)", "what_changes": "how the surface is ended", "about": "These values are gathered from the members' own records, and the series may have further members that aren't given here. A pair of members is compared in the methods that have both. The methods disagree on it if two put it in opposite orders, each by more than any stated margin, and it's otherwise too close to tell if one is within that margin. Signs are counted likewise. A percentage is null where the mean size is within the margin. Agreement between methods doesn't show that they're right.", "quantities": [{"quantity": "adsorption energy, in eV", "methods_and_checks": ["Plane-wave PAW DFT, with one adsorbate in a periodic slab's cell. A learned potential proposed the poses, r²SCAN+rVV10 relaxed the best, and the other functionals took its lowest structure, which they relaxed again on metals and left as it was elsewhere, so another form may be lower in them. Each value is for the lowest structure found in which the adsorbate stays whole, counted from the clean slab and the free adsorbate, and is negative for binding. A member that reacted in every start, or in effect in its lowest structure, is missing. Reactions weren't searched for and no barrier was calculated, so a member with no remark on a lower product may be only metastable too. Members can also differ in their cell, as each one's coverage shows, and unlike surfaces in their slab's thickness and in how fully they're ended."], "members": [{"member": "bare rutile TiO₂(110)", "note": "0.9 per nm²; O bonded to the surface's Ti at 2.27 Å; its own record has a doubt", "r²SCAN+rVV10": -0.9, "rev-vdW-DF2": -0.75, "RPBE-D3": -0.4, "HSE06-D3": -0.45}, {"member": "chlorinated rutile TiO₂(110), with 2.6 terminal Cl and 2.6 bridging Cl per nm²", "note": "0.9 per nm²; O bonded to the surface's Ti at 2.29 Å; its class is unchecked against measurements", "r²SCAN+rVV10": -0.91, "rev-vdW-DF2": -0.72, "RPBE-D3": -0.37, "HSE06-D3": -0.54, "ωB97M-V": -0.67}, {"member": "fluorinated rutile TiO₂(110), with 5.2 terminal F and 5.2 bridging F per nm²", "note": "0.9 per nm²; no bond to the surface; counted from a metastable form of the clean slab; its class is unchecked against measurements", "r²SCAN+rVV10": -0.25, "rev-vdW-DF2": -0.16, "RPBE-D3": -0.12, "HSE06-D3": -0.18, "ωB97M-V": -0.22}], "agreement": {"margin": 0.05, "all methods": {"on_each_member's_sign": {"agree": 3, "disagree": 0}, "on_each_pair's_order": {"agree": 2, "disagree": 0, "too_close_to_tell": 1}}, "rev-vdW-DF2 against r²SCAN+rVV10": {"on_each_member's_sign": {"agree": 3, "disagree": 0}, "on_each_pair's_order": {"agree": 2, "disagree": 0, "too_close_to_tell": 1}, "mean_difference": 0.143, "mean_absolute_difference_as_percent_of_the_mean_size": 20.9, "mean_absolute_difference_in_changes_between_members_as_percent_of_their_mean_size": 15.2}, "RPBE-D3 against r²SCAN+rVV10": {"on_each_member's_sign": {"agree": 3, "disagree": 0}, "on_each_pair's_order": {"agree": 2, "disagree": 0, "too_close_to_tell": 1}, "mean_difference": 0.39, "mean_absolute_difference_as_percent_of_the_mean_size": 56.8, "mean_absolute_difference_in_changes_between_members_as_percent_of_their_mean_size": 62.1}, "HSE06-D3 against r²SCAN+rVV10": {"on_each_member's_sign": {"agree": 3, "disagree": 0}, "on_each_pair's_order": {"agree": 2, "disagree": 0, "too_close_to_tell": 1}, "mean_difference": 0.297, "mean_absolute_difference_as_percent_of_the_mean_size": 43.2, "mean_absolute_difference_in_changes_between_members_as_percent_of_their_mean_size": 57.6}, "ωB97M-V against r²SCAN+rVV10": {"on_each_member's_sign": {"agree": 2, "disagree": 0}, "on_each_pair's_order": {"agree": 1, "disagree": 0}, "mean_difference": 0.135, "mean_absolute_difference_as_percent_of_the_mean_size": 23.3, "mean_absolute_difference_in_changes_between_members_as_percent_of_their_mean_size": 31.8}}}]}